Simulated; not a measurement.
{"formula": "SrSc2In9", "space_group": "P4/mmm", "property": "Bader charges", "method": {"name": "r²SCAN, with Bader's analysis of the density", "program": "our DFT code", "known_error": "In our tests on over 100 crystals, our DFT code's and VASP's mean charges of an element differed by 0.01 e in the median, and by about 0.3 e at most, in perchlorates, where our DFT code's match a calculation with all the electrons."}, "notes": ["Sites are numbered by element in the order of the structure's list, and are given only where an element's atoms differ by 0.05 e or more.", "A Bader charge is not an oxidation state: in a salt it's usually smaller, and in an alloy it also counts how the atoms share the space.", "Our own script averages the atoms' charges, and gives any maximum of the density on a bond between two like atoms of a non-metal or metalloid to those atoms.", "Electrons between the atoms, as in an electride, count as an atom's unless the density has a maximum there."], "structure": {"cell": {"a": 4.602, "c": 13.809}, "sites": [["Sr", "1a", 0, 0, 0], ["Sc", "2g", 0, 0, 0.3446], ["In", "1c", 0.5, 0.5, 0], ["In", "2e", 0, 0.5, 0.5], ["In", "2h", 0.5, 0.5, 0.3381], ["In", "4i", 0, 0.5, 0.1813]], "relaxed_in": "r²SCAN", "starting_structure": "a guess, made by putting other elements into a known structure and scaling its cell"}, "values": {"mean_charges_e": {"Sr": 1.22, "Sc": 1.38, "In": -0.44}, "charges_of_unlike_sites_e": {"In1": -0.4, "In2": -0.51, "In3": -0.43, "In4": -0.42}, "mean_basin_volumes_Å3": {"Sr": 18.6, "Sc": 13.6, "In": 27.4}}, "ground_state": {"method": "r²SCAN", "program": "our DFT code", "energy_above_hull_meV_per_atom": 43, "magnetic_order": "none"}, "run_times": {"this_property": ["Our DFT code, r²SCAN single point with Bader charges (12 atoms, 324 k-points): 35 s on 4 vCPUs (AMD EPYC)."]}}